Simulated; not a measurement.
{"reaction": "SnCl4 + Si2H6 → SnHCl3 + SiH3SiH2Cl", "what": "Exchange of ligands in the gas: Cl on Sn changes places with H on the Si of Si2H6.", "about": "One reaction of two uncharged molecules in the gas. The first is a precursor for atomic layer or chemical vapour deposition, a fragment of one or the product of its earlier exchanges, and the other a co-reactant, etchant, by-product or radical that it may meet. Such reactions run where doses overlap, and are only analogues of those on a surface. The reaction was listed by rule, so the same pair may react faster in another way, and its molecules may never have been made. Each is taken as a monomer, though some, such as BH3 and many of Al's, dimerise. Formulas show which atoms are joined, and no multiple bonds.", "method": {"program": "PySCF 2.15.1, in Gaussian basis sets with density fitting. Elements beyond Kr have scalar-relativistic core potentials, and lighter ones no relativity.", "search": "The learned potential OrbMol-v2 searched each molecule's shapes, conformers and spins. It sought the path from random guesses with the bonds half made, and by drawing the free molecules together, and followed each saddle down on both sides. Isomers of one complex are taken to interconvert freely.", "structures": "The lowest few forms of each molecule and the lowest path's saddles were relaxed in ωB97X-D3(BJ), in def2-TZVP with def2-SVP on C and H. So were that path's intermediates, and the reactants' complex and the deepest one where the potential binds them by over 34 kJ/mol, in one whole spin. That functional also gave the harmonic vibrations (by finite differences), the dipoles, the Mayer bond orders and the Hirshfeld charges, whose free atoms are spherical, spin-restricted Hartree–Fock ones.", "energies": "Single points on those structures in def2-TZVPD, with no counterpoise correction. ωB97M-V is the main method, and each molecule has the spin that is lowest in it. Open shells are unrestricted, and so is a singlet saddle, pair's complex or molecule with a partly filled d shell, where ωB97X-D3(BJ) finds that lower. Those states were tested for stability only in that functional, from which the others start. The d⁰ molecules of Cr, Ru and Os were tested too, unless a doubt says otherwise, but are taken as open shells only where all four functionals prefer that by 8 kJ/mol or more, since exact exchange favours it. Other singlet molecules are restricted and untested. r²SCAN has no exact exchange, and usually puts barriers too low. Spin–orbit coupling is left out, but for the levels of free O, OH and halogen atoms, which are from separate first-order PBE0 runs in our DFT code.", "CCSD(T)": "On restricted Hartree–Fock orbitals with a frozen core, in def2-TZVPP, plus MP2's change on going to def2-QZVPP. It isn't extrapolated to a complete basis. Transition metals' outer s and p shells, and the d shells of Ga to Br and In to I, are correlated in these valence bases with no counterpoise correction, which overbinds their saddles and complexes (by up to 26 kJ/mol, or 39%, in a few tests in MP2).", "thermal_terms": "Ideal gases at 1 bar, of rigid rotors with unscaled harmonic vibrations, each in one conformer. The entropy of modes under about 100 cm⁻¹ is damped by Grimme's formula. All the methods share these terms.", "rates": "Transition-state theory from the free reactants over each saddle, with Eckart's tunnelling. That is in series with their meeting, as hard spheres 5 Å across, and with the products' parting, by detailed balance with such a meeting (or for a single product, with its falling apart at kT/h). They're forward rates, in the limit of high pressure, with any complex in a steady state. An error of 10 kJ/mol changes one eightfold at 300 °C. The shared entropies' error can be tenfold too, and isn't in the spread."}, "known_errors": ["Against measurements on small molecules, ωB97M-V missed three of our five marks. Its reaction enthalpies are off by 7 kJ/mol on average (8%) in 27 cases with no transition metal, which passed, and by 20 (24%) in 14 with one, which missed. Its 16 rates of abstraction are off threefold on average, which passed. Its 12 other rates are off twentyfold, and their changes between like cases by 106%, which missed. The worst are its only two of transition metals: Ti(NMe2)4 with NH3 is ten million times too slow, for no known reason, and Fe(CO)4 with H2, which changes spin, 20,000 times too fast. Its 20 activation energies are off by 7 kJ/mol (42%), which missed. In that order CCSD(T), which lacks that Ti case, is off by 6%, 16%, elevenfold, eightfold and 21%. Four more cases have no calculated rate. Nearly all the rates are of silanes and germanes, and none is of Mo, W, Ru, Rh or Ir, nor of an exchange between centres, a silylation, an addition to an oxo or a transfer of O.", "In 47 random cases with a rate, most of them small, a separate search from other random starts gave one over ten times higher in 1 (2%), by 300,000 times, and over ten times lower in 2.", "DFT refines only the potential's lowest saddle for a stage, unless that fails. "], "molecules": {"SnCl4": {"spin": "singlet", "reacting_bonds": ["Sn–Cl 2.28 Å, order 1.04"], "charges_e": ["Sn +0.56"], "dipole_D": 0.02, "symmetry_number": 12}, "Si2H6": {"spin": "singlet", "reacting_bonds": ["Si–H 1.49 Å, order 0.95"], "charges_e": ["Si +0.20"], "dipole_D": 0.0, "symmetry_number": 6}, "SnHCl3": {"spin": "singlet", "reacting_bonds": ["Sn–H 1.69 Å, order 0.91"], "charges_e": ["Sn +0.55"], "dipole_D": 2.09, "symmetry_number": 3}, "SiH3SiH2Cl": {"spin": "singlet", "reacting_bonds": ["Si–Cl 2.06 Å, order 1.11"], "charges_e": ["Si +0.25"], "dipole_D": 1.44, "symmetry_number": 1}}, "reaction_enthalpy_at_298_K_kJ_mol": {"ωB97M-V": -18.2, "PW6B95-D3(BJ)": -15.9, "PBE0-D3(BJ)": -16.9, "r²SCAN-D4": -14.9, "CCSD(T)": -12.3, "range": "5.9 kJ/mol, 38% of their mean size", "signs": "agree"}, "of_which_zero_point_kJ_mol": 0.7, "reaction_entropy_at_298_K_J_mol_K": 27.8, "ωB97M-V_reaction_free_energy_at_1_bar_kJ_mol": {"100 °C": -28.7, "200 °C": -31.6, "300 °C": -34.5, "400 °C": -37.5}, "paths": [{"whole_spin": "singlet", "tries": 192, "path": "The lowest found. A lower one may exist.", "stages": [{"saddle_between": "the reactants' complex and the products' complex, by descents in DFT", "imaginary_mode_cm-1": "310i", "enthalpy_over_the_free_reactants_at_298_K_kJ_mol": {"ωB97M-V": 127.6, "PW6B95-D3(BJ)": 116.6, "PBE0-D3(BJ)": 111.7, "r²SCAN-D4": 112.7, "CCSD(T)": 131.6, "range": "19.9 kJ/mol, 17% of their mean size", "signs": "agree"}, "of_which_zero_point_kJ_mol": 3.7, "entropy_at_298_K_J_mol_K": -147.7, "parting": ["Sn–Cl 2.44 Å, order 0.64", "Si–H 1.69 Å, order 0.45"], "forming": ["Sn–H 1.86 Å, order 0.47", "Si–Cl 2.43 Å, order 0.55"], "other_bonds_between_the_two": ["Sn–Si 3.22 Å, order 0.16"], "charge_on_the_first_reactants_atoms_e": -0.03, "structure_Å": "Sn 0.00 0.00 0.00; Cl 1.84 0.11 -1.38; Cl -1.26 -1.92 0.03; Cl 1.02 -0.14 2.06; Cl -1.04 2.14 0.55; Si -0.14 2.71 -3.18; H 0.98 3.25 -2.37; H -0.70 3.78 -4.03; H 0.33 1.58 -4.02; Si -1.83 1.99 -1.74; H -2.86 1.10 -2.33; H -2.62 3.17 -1.30; H -1.02 0.54 -1.46"}]}], "rates": {"°C": [100, 200, 300, 400], "log10_rate_constant_cm3_per_molecule_and_s": {"ωB97M-V": [-32.1, -28.2, -25.7, -23.9], "PW6B95-D3(BJ)": [-30.5, -27.0, -24.7, -23.0], "PBE0-D3(BJ)": [-29.8, -26.5, -24.2, -22.7], "r²SCAN-D4": [-30.0, -26.6, -24.3, -22.7], "CCSD(T)": [-32.6, -28.7, -26.1, -24.2], "range": [2.8, 2.2, 1.9, 1.5]}, "ωB97M-V_log10_chance_per_collision": [-22.6, -18.8, -16.3, -14.5], "ωB97M-V_limited_at_300_°C_by": "a saddle", "ωB97M-V_tunnelling_factor_at_the_highest_saddle": [1.1, 1.0, 1.0, 1.0]}, "run_times": ["search over shapes, conformers and spins, with the learned potential OrbMol-v2, 4 runs (5 to 8 atoms): 12 to 18 s each on 4 vCPUs (AMD EPYC, Intel Xeon).", "ωB97X-D3(BJ) relaxations and vibrations, and single points in four functionals, in PySCF, 2 runs (5 atoms): 115 to 148 s each on 8 vCPUs (Intel Xeon).", "ωB97X-D3(BJ) relaxations and vibrations, and single points in four functionals, in PySCF, 2 runs (8 atoms): 60 to 114 s each on 4 vCPUs (AMD EPYC, Intel Xeon).", "search for a reaction's path, with the learned potential OrbMol-v2, 2 runs (13 atoms): 252 to 404 s each on 16 vCPUs (AMD EPYC).", "ωB97X-D3(BJ) saddle search and vibrations, and single points in four functionals, in PySCF (13 atoms): 2,599 s on 8 vCPUs (AMD EPYC).", "CCSD(T) in a triple-zeta basis, and MP2 in that and a quadruple-zeta one, in PySCF (13 atoms): 2,575 s on 32 vCPUs (AMD EPYC).", "CCSD(T) in a triple-zeta basis, and MP2 in that and a quadruple-zeta one, in PySCF, 2 runs (5 atoms): 93 to 290 s each on 8 vCPUs (AMD EPYC).", "CCSD(T) in a triple-zeta basis, and MP2 in that and a quadruple-zeta one, in PySCF, 2 runs (8 atoms): 59 to 179 s each on 4 vCPUs (AMD EPYC)."]}